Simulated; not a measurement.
{"material": "amorphous Si₅₂Y₂₅Sr₂₃ oxynitride with 5% N", "family": "silicate, aluminate and oxynitride glasses", "design": {"Al": 0, "Mg": 0, "Sr": 23, "La": 0, "Y": 25, "Sc": 0, "Ta": 0, "Ti": 0, "nitrogen": 5}, "nominal_atomic_percent": {"Si": 19.96, "Y": 9.6, "Sr": 8.83, "O": 58.53, "N": 3.08}, "method": "One small cell of this glass, which a learned potential quenched from the melt. r²SCAN in the DFT code relaxed the atoms without spin, in a cell whose volume the potential had set, and HSE06 was run on the result. A gap lies between a cell's highest filled and lowest empty levels at Γ, so tail and defect states count. The formation energy is from the elements' crystals and O₂ and N₂ molecules, with no correction. The quench is many orders of magnitude faster than any real melt's, and the glass has no hydrogen or pores, so a deposited film may be denser or lighter. This composition may crystallise, unmix or lose nitrogen when it is really melted.", "check_against_measurements": "None of these values has been checked against measurements.", "atoms_in_the_cell": {"N": 2, "O": 48, "Si": 16, "Sr": 7, "Y": 8}, "shows_crystalline_order": false, "formation_energy_ev_per_atom": -3.199, "r2scan_gap_ev": 4.385, "hse06_gap_ev": 5.377, "relaxation": {"converged": true, "steps": 7, "energy_change_ev": -0.113, "largest_force_left_ev_per_angstrom": 0.04}, "structure_from_the_learned_potential": {"cubic_cell_side_angstrom": 10.508, "positions_angstrom": {"N": [[4.676, 0.238, 1.693], [2.803, 9.148, 3.271]], "O": [[5.828, 4.05, 8.824], [0.111, 9.629, 9.064], [4.131, 6.075, 4.468], [4.651, 2.965, 2.416], [0.279, 2.03, 4.354], [2.379, 1.248, 2.963], [10.105, 0.818, 7.071], [5.547, 6.654, 9.198], [1.08, 7.634, 4.881], [9.692, 4.716, 8.419], [1.363, 10.217, 5.195], [2.708, 10.015, 9.063], [3.384, 8.534, 5.952], [9.31, 1.466, 9.471], [9.561, 5.7, 5.988], [1.157, 3.598, 7.145], [10.276, 6.395, 0.375], [8.947, 10.189, 3.908], [1.148, 0.352, 0.654], [8.809, 4.081, 0.529], [4.507, 0.452, 4.388], [1.618, 8.217, 0.017], [9.488, 1.178, 1.925], [6.451, 7.289, 5.308], [7.364, 10.178, 1.763], [6.532, 2.228, 0.76], [5.279, 5.997, 1.273], [7.543, 5.717, 7.688], [6.54, 1.139, 8.566], [7.483, 1.814, 3.594], [6.314, 4.636, 4.815], [5.803, 8.472, 0.502], [3.627, 1.735, 6.946], [4.973, 5.73, 6.876], [8.291, 9.711, 8.264], [1.289, 3.829, 9.801], [8.644, 5.822, 2.496], [0.058, 8.258, 2.178], [2.48, 3.281, 4.658], [7.718, 6.536, 0.106], [4.005, 2.183, 10.483], [5.503, 9.439, 7.747], [1.468, 6.034, 8.16], [2.101, 6.404, 1.776], [7.082, 0.166, 6.126], [1.235, 3.43, 2.186], [5.655, 8.643, 3.089], [8.254, 3.276, 6.749]], "Si": [[8.764, 4.771, 7.006], [1.456, 9.782, 10.032], [3.619, 0.132, 3.081], [8.223, 0.628, 2.755], [5.896, 9.541, 1.767], [5.545, 5.95, 5.292], [9.585, 0.241, 8.473], [8.902, 5.666, 0.936], [6.859, 10.327, 7.702], [5.009, 1.904, 1.236], [2.162, 8.833, 4.901], [0.897, 7.308, 1.208], [1.579, 2.622, 3.515], [6.116, 6.889, 0.22], [5.99, 5.464, 8.128], [0.861, 4.532, 8.418]], "Sr": [[9.675, 7.291, 8.546], [3.453, 7.771, 8.251], [1.798, 5.488, 5.625], [4.861, 2.702, 5.033], [6.933, 4.014, 2.562], [9.074, 7.41, 4.228], [3.146, 4.311, 0.814]], "Y": [[3.922, 7.212, 2.702], [0.08, 2.456, 0.561], [4.298, 0.972, 8.732], [0.535, 10.265, 2.916], [8.745, 1.543, 5.438], [5.435, 9.236, 5.362], [7.535, 2.88, 9.464], [1.621, 1.652, 6.287]]}}, "structure_relaxed_by_dft": {"cubic_cell_side_angstrom": 10.508, "positions_angstrom": {"N": [[4.688, 0.257, 1.707], [2.778, 9.124, 3.255]], "O": [[5.875, 4.112, 8.849], [0.104, 9.604, 9.062], [4.144, 6.084, 4.466], [4.641, 2.987, 2.43], [0.283, 2.036, 4.343], [2.359, 1.214, 2.95], [10.095, 0.782, 7.073], [5.567, 6.707, 9.169], [1.084, 7.632, 4.889], [9.685, 4.752, 8.415], [1.377, 10.219, 5.184], [2.693, 9.968, 9.036], [3.402, 8.548, 5.927], [9.328, 1.463, 9.476], [9.569, 5.65, 5.931], [1.12, 3.594, 7.131], [10.281, 6.369, 0.388], [8.963, 10.173, 3.908], [1.168, 0.344, 0.633], [8.813, 4.082, 0.536], [4.467, 0.451, 4.394], [1.612, 8.201, 0.035], [9.489, 1.205, 1.949], [6.46, 7.304, 5.281], [7.377, 10.185, 1.766], [6.505, 2.237, 0.764], [5.272, 6.042, 1.235], [7.555, 5.763, 7.615], [6.514, 1.164, 8.559], [7.484, 1.782, 3.623], [6.329, 4.64, 4.835], [5.843, 8.509, 0.476], [3.635, 1.739, 7.025], [4.982, 5.758, 6.878], [8.262, 9.719, 8.287], [1.281, 3.835, 9.79], [8.604, 5.837, 2.49], [0.032, 8.239, 2.197], [2.516, 3.207, 4.688], [7.725, 6.522, 0.079], [3.972, 2.214, 10.499], [5.501, 9.453, 7.733], [1.47, 6.032, 8.131], [2.083, 6.394, 1.8], [7.097, 0.192, 6.139], [1.263, 3.427, 2.203], [5.629, 8.646, 3.068], [8.258, 3.264, 6.78]], "Si": [[8.772, 4.772, 6.993], [1.45, 9.754, 10.028], [3.601, 0.107, 3.08], [8.235, 0.62, 2.767], [5.901, 9.556, 1.763], [5.562, 5.961, 5.29], [9.576, 0.226, 8.483], [8.894, 5.664, 0.946], [6.846, 10.351, 7.706], [4.977, 1.934, 1.245], [2.16, 8.831, 4.897], [0.884, 7.3, 1.228], [1.604, 2.59, 3.52], [6.131, 6.921, 0.195], [6.018, 5.501, 8.117], [0.855, 4.535, 8.404]], "Sr": [[9.65, 7.285, 8.581], [3.442, 7.75, 8.185], [1.712, 5.432, 5.549], [4.897, 2.673, 5.102], [6.947, 3.977, 2.591], [9.056, 7.416, 4.225], [3.154, 4.342, 0.801]], "Y": [[3.922, 7.211, 2.701], [0.107, 2.448, 0.568], [4.285, 0.942, 8.785], [0.532, 10.25, 2.926], [8.796, 1.558, 5.44], [5.445, 9.263, 5.353], [7.535, 2.873, 9.484], [1.651, 1.637, 6.302]]}}, "run_times": ["a learned potential's quench at 7 K/ps in LAMMPS, 4 melts to a run, 4 runs (399 to 401 atoms): 2,918 to 4,531 s each on 4 vCPUs (AMD EPYC, Intel Xeon).", "a learned potential's quench of 6 small cells in LAMMPS (81 atoms): 223 s on 4 vCPUs (Intel Xeon).", "r²SCAN relaxation, 6 runs (78 to 81 atoms): 24 to 45 s each on 16 vCPUs (AMD EPYC, Intel Xeon).", "r²SCAN single point, 6 runs (78 to 81 atoms): 6 to 19 s each on 16 vCPUs (AMD EPYC, Intel Xeon).", "HSE06 single point, 6 runs (78 to 81 atoms): 13 to 42 s each on 16 vCPUs (AMD EPYC, Intel Xeon)."]}